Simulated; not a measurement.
{"material": "Pm-3m Ti₃InN(100) on Fm-3m SrO(100)", "family": "metals on semiconductors and insulators", "design": {"substrate": "SrO", "film": "Ti3InN", "fit": 1}, "method": "One abrupt interface between two stoichiometric slabs in vacuum, at 0 K, with the film strained to the substrate. Indices are on the axes of each space group's standard setting. Each crystal was relaxed beforehand in r²SCAN+rVV10 in VASP. The learned potential PET-MAD ranked its faces and endings, and with D3 chose the arrangement, and but for magnetic metals and some other magnets set the film's thinning and inner displacements and each slab's far face, which DFT holds as they are. r²SCAN+rVV10 in our DFT code (PAW, 480 eV, dipole correction) relaxed up to 6 Å on each side of the interface, and the same atoms of each slab alone, for up to three pairs of endings. The values are those of the pair with the highest work of separation less the cost of its two cuts, which is the potential's less what the bare slabs gain in DFT. Band edges are those of the unstrained bulk crystals in HSE06, plus any spin–orbit shift from r²SCAN in VASP, lined up by the atoms' potentials in each slab's middle, and followed to the interface along any field there.", "check_against_measurements": {"summary": "The barriers were compared with published measurements on 249 pairs, whatever face was measured and with a pair's two barriers related by its measured gap, and were 0.45 eV off for electrons and 0.53 for holes (root mean square), with the largest misses on wide gaps. Their differences between two substrates under one metal beat predicting none, though for electrons only narrowly without the gaps of over 5 eV, but those between two metals on one substrate didn't: they were 0.44 eV off against 0.38, though 70% of those measured at 0.2 eV or more had the right sign. The works were compared with those of 62 pairs, mostly from liquid drops on ceramics or glass and then raised by 28% (the median by which the solid metals' calculated surface energies exceed their liquids' measured surface tensions), and were 0.76 J/m² too high on average, most of all on nitrides, SiC and diamond, and their differences were worse than predicting none (1.04 against 0.54 J/m²). The dipole is unchecked. Where two metals' barriers were calculated to differ by 0.65 eV or more, the measured difference was typically a third of that, so a ranking of metals is the calculation's, and may not hold in real contacts. The 25 electron barriers that were calculated at 0.6 eV or less, with 1.5 eV or more for holes, were 0.5 eV too low on average. About a fifth of the library was added after this comparison: most of its magnets, ordered alloys and semimetals, every crystal of over 24 atoms, and those with Pr, Nd or a noble gas. Eleven electron barriers with those metals, seven of them Cr's, were then 0.77 eV off, or 0.43 without Cr on BN, which was 2.2 eV too low. Three more were stopped unfinished.", "properties": {"electron barrier": {"bar": "missed, with an error in a change of substrate of 0.63 eV, against a bar of 0.40 and 1.31 for predicting no change", "least_change_taken_as_resolved": "0.65 eV"}, "hole barrier": {"bar": "missed, with an error in a change of substrate of 0.80 eV, against a bar of 0.40 and 1.71 for predicting no change", "least_change_taken_as_resolved": "0.8 eV"}}, "failed": {"a barrier's change between two metals on one substrate": "an error of 0.44 eV, against a bar of 0.40 and 0.38 for predicting no change", "work of separation": "an error in a change of 1.04 J/m², against a bar of 0.45 and 0.54 for predicting no change"}}, "known_limit": "Against measurements of liquid metals on crystals with a gap, this method's works of separation did worse than predicting no change. They are those of ideal, clean faces, and can be many times the measured ones, above all on diamond, SiC and nitrides. Our DFT code often warns that a k-mesh, which is shifted off Γ, lacks the crystal's symmetry. For 107 bulk crystals with that warning, the HSE06 gaps were within 0.1 eV of VASP's. Its effect on the slabs is untested.", "warnings": ["Nothing tests how far the two crystals would react in time, or whether this interface could be grown. Other faces, endings or oxygen contents can give very different values."], "caution": "Some of these results are doubtful; see the notes after them.", "substrate": {"formula": "SrO", "space_group": "Fm-3m", "lattice_lengths_A": [5.149, 5.149, 5.149], "face": "(100)", "cells_in_the_ending": 1, "outer_planes_before_relaxing": "SrO, SrO at 2.6 Å", "on_the_relaxed_bare_face": "each element's outermost atom lies at a depth of 0.0 Å for Sr and 0.1 Å for O", "hse06_gap_eV": 4.77, "r2scan_rvv10_gap_without_spin_orbit_coupling_eV": 3.75, "spin_orbit_coupling_included": true, "bare_ionisation_energy_eV": 4.81, "bare_electron_affinity_eV": 0.04}, "film": {"formula": "Ti3InN", "space_group": "Pm-3m", "lattice_lengths_A": [4.179, 4.179, 4.179], "face": "(100)", "cells_in_the_ending": 1, "outer_planes_before_relaxing": "Ti₂N, TiIn at 2.1 Å", "on_the_relaxed_bare_face": "each element's outermost atom lies at a depth of 0.0 Å for N, 0.3 Å for Ti and 2.3 Å for In", "note": "The lattice lengths are the unstrained crystal's, and the bare levels the strained film's.", "bare_work_function_eV": 3.6}, "fit": "4 cells of Ti₃InN(100) on 5 of SrO(100), with [001] along [01-3], in 66.3 Å² and 130 atoms; the film is strained by −2.6% and −2.6% in the plane and +3.5% along its normal", "values": {"electron_barrier_eV": 0.3, "hole_barrier_eV": 4.48, "work_of_separation_J_per_m2": 1.12, "shortest_distance_across_A": 2.03, "interface_dipole_eV": 3.27}, "standard_errors": {"electron_barrier_eV": 0.07, "hole_barrier_eV": 0.07, "interface_dipole_eV": 0.07}, "definitions": {"electron_barrier_eV": "The substrate's conduction edge less the Fermi level.", "hole_barrier_eV": "The Fermi level less the substrate's valence edge.", "work_of_separation_J_per_m2": "The energy to part the interface into two relaxed slabs, with the film still strained.", "shortest_distance_across_A": "The shortest distance between an atom of the substrate and one of the film.", "interface_dipole_eV": "How far joining raises the film's levels against the substrate's, from where a common vacuum level puts them.", "standard_errors": "Rough allowances for tied endings, a field in a slab, charge in r²SCAN's bands or a semimetal's gap on the k-mesh. They aren't statistical, and leave out the method's own error."}, "search": ["the learned potential PET-MAD, with D3's dispersion, relaxed 32 placings of 2 pairs of endings, and has a work of separation of 1.43 J/m² for this one", "SrO ends, before relaxing and in one cell of its face, in SrO, SrO at 2.6 Å", "Ti₃InN ends, before relaxing and in one cell of its face, in Ti₂N, TiIn at 2.1 Å"], "other_endings": ["in the same DFT with Ti₃InN ending in TiIn, Ti₂N at 2.1 Å, which ranks 0.32 J/m² behind: electron barrier 1.74 eV, hole barrier 3.03 eV, dipole +2.62 eV and work of separation 0.79 J/m², with a bare work function of 4.40 eV for Ti₃InN and Ti–O nearest across (its joined cell's furthest atom, of O, moved 1.08 Å)"], "bonding": "shortest distance across 2.03 Å (Ti–O, the film's atom first); contacts within 1.17 times their covalent radii and 0.7 Å of both atoms' shortest: Ti–O 6.0 per nm² at 2.03 Å, N–Sr 1.5 per nm² at 2.55 Å, Ti–Sr 6.0 per nm² at 2.93 Å", "structure": {"cell_A": [[3.641, 7.282, 0.0], [-7.282, 3.641, 0.0], [0.0, 0.0, 43.2]], "symbols": "Sr O Sr O Sr O Sr O Sr O Sr O Sr O Sr O Sr O Sr O Sr O Sr O Sr O Sr O Sr O Sr O Sr O Sr O Sr O Sr O Sr O Sr O Sr O Sr O Sr O Sr O Sr O Sr O Sr O Sr O Sr O Sr O Sr O Sr O Sr O Ti In Ti Ti N Ti In Ti Ti N Ti In Ti Ti N Ti In Ti Ti N Ti In Ti Ti N Ti In Ti Ti N Ti In Ti Ti N Ti In Ti Ti N Ti In Ti Ti N Ti In Ti Ti N Ti In Ti Ti N Ti In Ti Ti N", "substrate_atoms": 70, "positions_from_the_learned_potential_A": [[-3.64, 3.64, 7.05], [-1.82, 5.46, 7.12], [-1.82, 5.46, 9.6], [-3.64, 3.64, 9.6], [-3.64, 3.64, 12.18], [-1.82, 5.46, 12.18], [-1.82, 5.46, 14.75], [-3.64, 3.64, 14.75], [-3.64, 3.64, 17.33], [-1.82, 5.46, 17.33], [-1.82, 5.47, 19.86], [-3.61, 3.67, 19.97], [-3.76, 3.6, 22.55], [-1.78, 5.35, 22.74], [-3.64, 7.28, 7.05], [-1.82, 9.1, 7.12], [-1.82, 9.1, 9.6], [-3.64, 7.28, 9.6], [-3.64, 7.28, 12.18], [-1.82, 9.1, 12.18], [-1.82, 9.1, 14.75], [-3.64, 7.28, 14.75], [-3.64, 7.28, 17.33], [-1.82, 9.1, 17.33], [-1.82, 9.1, 19.82], [-3.67, 7.25, 19.96], [-3.52, 7.3, 22.52], [-1.82, 9.1, 22.13], [3.64, 7.28, 7.05], [-5.46, 5.46, 7.12], [-5.46, 5.46, 9.6], [-0.0, 0.0, 9.6], [0.0, 0.0, 12.18], [-5.46, 5.46, 12.18], [-5.46, 5.46, 14.75], [0.0, 0.0, 14.75], [0.0, 0.0, 17.33], [-5.46, 5.46, 17.33], [-5.45, 5.45, 19.87], [-0.03, 0.03, 19.97], [-3.6, 10.8, 22.53], [-5.49, 5.57, 22.74], [-0.0, 3.64, 7.05], [1.82, 5.46, 7.12], [1.82, 5.46, 9.6], [-0.0, 3.64, 9.6], [-0.0, 3.64, 12.18], [1.82, 5.46, 12.18], [1.82, 5.46, 14.75], [-0.0, 3.64, 14.75], [-0.0, 3.64, 17.33], [1.82, 5.46, 17.33], [1.83, 5.47, 19.86], [0.0, 3.64, 19.86], [0.01, 3.65, 22.32], [1.71, 5.43, 22.74], [-0.0, 7.28, 7.05], [-1.82, 1.82, 7.12], [-1.82, 1.82, 9.6], [-0.0, 7.28, 9.6], [-0.0, 7.28, 12.18], [-1.82, 1.82, 12.18], [-1.82, 1.82, 14.75], [-0.0, 7.28, 14.75], [-0.0, 7.28, 17.33], [-1.82, 1.82, 17.33], [-1.83, 1.82, 19.87], [0.04, 7.24, 19.97], [-0.03, 7.39, 22.52], [-1.7, 1.86, 22.74], [0.04, 3.65, 35.91], [-2.69, 2.74, 36.15], [-1.78, 4.56, 33.92], [-0.87, 1.83, 33.92], [0.04, 3.65, 33.82], [0.05, 3.65, 31.72], [-2.69, 2.74, 31.72], [-1.76, 4.56, 29.58], [-0.87, 1.85, 29.58], [0.04, 3.65, 29.5], [0.04, 3.64, 27.12], [-2.59, 2.7, 27.51], [-1.63, 5.12, 24.7], [-1.45, 2.01, 24.7], [0.02, 3.64, 24.93], [1.86, 7.29, 35.91], [-0.87, 6.38, 36.15], [0.04, 8.2, 33.92], [0.95, 5.47, 33.92], [1.86, 7.29, 33.82], [1.87, 7.29, 31.72], [-0.87, 6.38, 31.72], [0.04, 8.16, 29.55], [0.95, 5.45, 29.59], [1.86, 7.29, 29.6], [1.86, 7.3, 27.42], [-0.92, 6.28, 27.5], [-0.14, 7.91, 25.54], [1.49, 5.29, 24.7], [1.84, 7.29, 25.17], [-3.6, 5.47, 35.91], [-6.33, 4.56, 36.15], [-5.42, 6.38, 33.92], [-4.51, 3.65, 33.92], [-3.6, 5.47, 33.82], [-3.59, 5.47, 31.72], [-6.33, 4.56, 31.72], [-5.44, 6.38, 29.58], [-4.47, 3.65, 29.55], [-3.6, 5.47, 29.6], [-3.6, 5.49, 27.41], [-6.28, 4.66, 27.51], [-5.63, 5.81, 24.7], [-4.23, 3.5, 25.56], [-3.62, 5.48, 25.17], [-1.78, 9.11, 35.91], [-4.51, 8.2, 36.15], [-3.6, 10.02, 33.92], [-2.69, 7.29, 33.92], [-1.78, 9.11, 33.82], [-1.77, 9.11, 31.72], [-4.51, 8.2, 31.72], [-3.59, 10.06, 29.56], [-2.73, 7.3, 29.56], [-1.78, 9.11, 29.68], [-1.78, 9.11, 27.57], [-4.61, 8.26, 27.51], [-3.45, 10.34, 25.53], [-3.02, 7.47, 25.51], [-1.8, 9.12, 25.41]], "relaxed_positions_A": [[-3.64, 3.64, 7.05], [-1.82, 5.46, 7.12], [-1.82, 5.46, 9.6], [-3.64, 3.64, 9.6], [-3.64, 3.64, 12.18], [-1.82, 5.46, 12.18], [-1.82, 5.46, 14.75], [-3.64, 3.64, 14.75], [-3.64, 3.64, 17.33], [-1.82, 5.46, 17.33], [-1.82, 5.47, 19.91], [-3.61, 3.67, 19.93], [-3.76, 3.62, 22.53], [-1.8, 5.33, 22.65], [-3.64, 7.28, 7.05], [-1.82, 9.1, 7.12], [-1.82, 9.1, 9.6], [-3.64, 7.28, 9.6], [-3.64, 7.28, 12.18], [-1.82, 9.1, 12.18], [-1.82, 9.1, 14.75], [-3.64, 7.28, 14.75], [-3.64, 7.28, 17.33], [-1.82, 9.1, 17.33], [-1.82, 9.1, 19.83], [-3.67, 7.25, 19.93], [-3.51, 7.31, 22.52], [-1.81, 9.1, 22.14], [3.64, 7.28, 7.05], [-5.46, 5.46, 7.12], [-5.46, 5.46, 9.6], [-0.0, 0.0, 9.6], [0.0, 0.0, 12.18], [-5.46, 5.46, 12.18], [-5.46, 5.46, 14.75], [0.0, 0.0, 14.75], [0.0, 0.0, 17.33], [-5.46, 5.46, 17.33], [-5.45, 5.45, 19.91], [-0.03, 0.03, 19.93], [-3.61, 10.8, 22.52], [-5.47, 5.6, 22.65], [-0.0, 3.64, 7.05], [1.82, 5.46, 7.12], [1.82, 5.46, 9.6], [-0.0, 3.64, 9.6], [0.0, 3.64, 12.18], [1.82, 5.46, 12.18], [1.82, 5.46, 14.75], [0.0, 3.64, 14.75], [0.0, 3.64, 17.33], [1.82, 5.46, 17.33], [1.83, 5.47, 19.91], [0.0, 3.64, 19.83], [0.01, 3.64, 22.31], [1.69, 5.45, 22.65], [-0.0, 7.28, 7.05], [-1.82, 1.82, 7.12], [-1.82, 1.82, 9.6], [-0.0, 7.28, 9.6], [0.0, 7.28, 12.18], [-1.82, 1.82, 12.18], [-1.82, 1.82, 14.75], [0.0, 7.28, 14.75], [0.0, 7.28, 17.33], [-1.82, 1.82, 17.33], [-1.82, 1.82, 19.91], [0.03, 7.25, 19.93], [-0.02, 7.41, 22.52], [-1.68, 1.84, 22.66], [0.02, 3.65, 35.86], [-2.72, 2.74, 36.1], [-1.8, 4.56, 33.87], [-0.89, 1.82, 33.86], [0.01, 3.64, 33.76], [0.02, 3.64, 31.67], [-2.71, 2.74, 31.67], [-1.74, 4.64, 29.51], [-0.97, 1.88, 29.51], [0.02, 3.65, 29.47], [0.02, 3.65, 27.16], [-2.63, 2.7, 27.41], [-1.63, 5.07, 24.66], [-1.41, 2.0, 24.66], [0.01, 3.65, 24.85], [1.84, 7.29, 35.86], [-0.9, 6.38, 36.1], [0.02, 8.2, 33.87], [0.93, 5.46, 33.86], [1.83, 7.28, 33.76], [1.84, 7.29, 31.67], [-0.89, 6.38, 31.67], [-0.02, 8.09, 29.52], [1.01, 5.41, 29.51], [1.84, 7.29, 29.52], [1.84, 7.29, 27.35], [-0.93, 6.29, 27.41], [-0.16, 7.88, 25.41], [1.44, 5.29, 24.66], [1.84, 7.29, 25.12], [-3.63, 5.47, 35.86], [-6.36, 4.56, 36.1], [-5.45, 6.38, 33.87], [-4.53, 3.64, 33.86], [-3.63, 5.46, 33.76], [-3.62, 5.47, 31.67], [-6.35, 4.56, 31.67], [-5.49, 6.3, 29.51], [-4.43, 3.61, 29.51], [-3.62, 5.47, 29.52], [-3.62, 5.47, 27.35], [-6.31, 4.64, 27.41], [-5.63, 5.86, 24.66], [-4.22, 3.47, 25.42], [-3.63, 5.47, 25.12], [-1.81, 9.11, 35.86], [-4.54, 8.2, 36.1], [-3.62, 10.02, 33.87], [-2.71, 7.28, 33.86], [-1.81, 9.11, 33.76], [-1.8, 9.11, 31.67], [-4.53, 8.2, 31.67], [-3.58, 10.12, 29.51], [-2.81, 7.33, 29.52], [-1.8, 9.11, 29.59], [-1.8, 9.1, 27.49], [-4.61, 8.24, 27.41], [-3.45, 10.33, 25.41], [-3.03, 7.46, 25.4], [-1.8, 9.11, 25.31]], "largest_force_eV_per_A": 0.044}, "notes_on_the_results": {"warnings": ["The slab of SrO carries a field, by which its levels are put 0.47 eV lower at the interface than in its middle. The values are less sure for that."]}, "run_times": ["structure search with the learned potential PET-MAD and D3 (130 atoms): 226 s on 16 vCPUs (AMD EPYC).", "r²SCAN+rVV10 potentials and edges of a bulk crystal in our DFT code (2 atoms): 6 s on 16 vCPUs (Intel Xeon).", "HSE06 band edges of a bulk crystal in our DFT code (2 atoms): 6 s on 16 vCPUs (Intel Xeon).", "r²SCAN+rVV10 relaxation of a slab in our DFT code (130 atoms): 1,891 s on 16 vCPUs (AMD EPYC).", "r²SCAN+rVV10 single point of a slab in our DFT code (130 atoms): 1,235 s on 16 vCPUs (AMD EPYC).", "r²SCAN+rVV10 relaxation of a slab in our DFT code, 4 runs (60 to 130 atoms): 30 to 389 s each on 16 vCPUs (AMD EPYC).", "r²SCAN+rVV10 single point of a slab in our DFT code, 4 runs (60 to 130 atoms): 24 to 261 s each on 16 vCPUs (AMD EPYC, Intel Xeon)."]}